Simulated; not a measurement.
{"material": "Fm-3m Mg₂Sn(111) on R-3m Sb₂Te₃(0001)", "family": "junctions of semiconductors and insulators", "design": {"substrate": "Sb2Te3", "film": "Mg2Sn", "fit": 1}, "method": "One abrupt interface between two stoichiometric slabs in vacuum, at 0 K, with the film strained to the substrate. Indices are on the axes of each space group's standard setting. Each crystal was relaxed beforehand in r²SCAN+rVV10 in VASP. The learned potential PET-MAD ranked its faces and endings, and with D3 chose the arrangement, and but for magnetic metals and some other magnets set the film's thinning and inner displacements and each slab's far face, which DFT holds as they are. r²SCAN+rVV10 in our DFT code (PAW, 480 eV, dipole correction) relaxed up to 6 Å on each side of the interface, and the same atoms of each slab alone, for up to three pairs of endings. The values are those of the pair with the highest work of separation less the cost of its two cuts, which is the potential's less what the bare slabs gain in DFT. Band edges are those of the unstrained bulk crystals in HSE06, plus any spin–orbit shift, lined up by the atoms' potentials in each slab's middle, and followed to the interface along any field there. The spin–orbit shifts of Sb₂Te₃ and Mg₂Sn are HSE06's own, on that build. They're how far the whole zone's edges move, against the mean potential, when the coupling is turned on.", "check_against_measurements": {"summary": "The valence offsets were compared with published measurements on 103 pairs, whatever face was measured, and the conduction offsets on 40, many of them derived from measured gaps. They were 0.91 and 0.93 eV off (root mean square). Half of the valence offsets were within 0.38 eV, but 19 missed by over 1 eV, and the worst by 3.9 eV. Sorted afterwards, those with a face that is said to be made neutral by a partly filled plane, or with a warning of a field, did no better than predicting no change, and those with a gap of over 6 eV were about 1.2 eV off. The work and the dipole are unchecked. About a fifth of the library was added after this comparison: most of its magnets, ordered alloys and semimetals, every crystal of over 24 atoms, and those with Pr, Nd or a noble gas.", "properties": {"valence offset": {"bar": "missed, with a mean error in a change of 0.92 eV, against a bar of 0.35 and 1.76 for predicting no change", "least_change_taken_as_resolved": "0.95 eV"}, "conduction offset": {"bar": "missed, with a mean error in a change of 0.70 eV, against a bar of 0.35 and 1.42 for predicting no change", "least_change_taken_as_resolved": "0.95 eV"}}}, "known_limit": "Our DFT code often warns that a k-mesh, which is shifted off Γ, lacks the crystal's symmetry. For 107 bulk crystals with that warning, the HSE06 gaps were within 0.1 eV of VASP's. Its effect on the slabs is untested.", "warnings": ["Nothing tests how far the two crystals would react in time, or whether this interface could be grown. Other faces, endings or oxygen contents can give very different values."], "caution": "Some of these results are doubtful; see the notes after them.", "substrate": {"formula": "Sb2Te3", "space_group": "R-3m", "lattice_lengths_A": [4.282, 4.282, 31.137], "face": "(0001)", "cells_in_the_ending": 1, "outer_planes_before_relaxing": "Te, Sb at 1.7 Å", "on_the_relaxed_bare_face": "each element's outermost atom lies at a depth of 0.0 Å for Te and 1.7 Å for Sb", "hse06_gap_eV": null, "r2scan_rvv10_gap_without_spin_orbit_coupling_eV": 0.32, "spin_orbit_coupling_included": true, "bare_ionisation_energy_eV": null, "bare_electron_affinity_eV": null}, "film": {"formula": "Mg2Sn", "space_group": "Fm-3m", "lattice_lengths_A": [6.737, 6.737, 6.737], "face": "(111)", "cells_in_the_ending": 1, "outer_planes_before_relaxing": "Mg, Sn at 1.0 Å, Mg at 1.9 Å", "on_the_relaxed_bare_face": "each element's outermost atom lies at a depth of 0.0 Å for Mg and 0.5 Å for Sn", "note": "The lattice lengths are the unstrained crystal's, and the bare levels the strained film's.", "hse06_gap_eV": 0.03, "r2scan_rvv10_gap_without_spin_orbit_coupling_eV": 0.2, "spin_orbit_coupling_included": true, "bare_ionisation_energy_eV": 3.51, "bare_electron_affinity_eV": 3.48}, "fit": "3 cells of Mg₂Sn(111) on 4 of Sb₂Te₃(0001), with [11-2] along [1-210], in 63.5 Å² and 114 atoms; the film is strained by +3.8% and +3.8% in the plane and −1.6% along its normal", "values": {"valence_offset_eV": null, "conduction_offset_eV": null, "work_of_separation_J_per_m2": 0.47, "shortest_distance_across_A": 2.96, "interface_dipole_eV": null, "alignment": null}, "standard_errors": {"valence_offset_eV": null, "conduction_offset_eV": null, "interface_dipole_eV": null}, "definitions": {"valence_offset_eV": "The film's valence edge less the substrate's.", "conduction_offset_eV": "The film's conduction edge less the substrate's.", "work_of_separation_J_per_m2": "The energy to part the interface into two relaxed slabs, with the film still strained.", "shortest_distance_across_A": "The shortest distance between an atom of the substrate and one of the film.", "interface_dipole_eV": "How far joining raises the film's levels against the substrate's, from where a common vacuum level puts them.", "standard_errors": "Rough allowances for tied endings, a field in a slab, charge in r²SCAN's bands or a semimetal's gap on the k-mesh. They aren't statistical, and leave out the method's own error."}, "search": ["the learned potential PET-MAD, with D3's dispersion, relaxed 32 placings, and has a work of separation of 0.57 J/m² for this one", "Sb₂Te₃ ends, before relaxing and in one cell of its face, in Te, Sb at 1.7 Å", "Mg₂Sn ends, before relaxing and in one cell of its face, in Mg, Sn at 1.0 Å, Mg at 1.9 Å"], "other_endings": [], "bonding": "shortest distance across 2.96 Å (Mg–Te, the film's atom first); contacts within 1.17 times their covalent radii and 0.7 Å of both atoms' shortest: Mg–Te 4.7 per nm² at 2.96 Å", "structure": {"cell_A": [[8.564, 0.0, 0.0], [-4.282, 7.417, 0.0], [0.0, 0.0, 64.8]], "symbols": "Te Sb Te Sb Te Te Sb Te Sb Te Te Sb Te Sb Te Te Sb Te Sb Te Te Sb Te Sb Te Te Sb Te Sb Te Te Sb Te Sb Te Te Sb Te Sb Te Te Sb Te Sb Te Te Sb Te Sb Te Te Sb Te Sb Te Te Sb Te Sb Te Mg Sn Mg Mg Sn Mg Mg Sn Mg Mg Sn Mg Mg Sn Mg Mg Sn Mg Mg Sn Mg Mg Sn Mg Mg Sn Mg Mg Sn Mg Mg Sn Mg Mg Sn Mg Mg Sn Mg Mg Sn Mg Mg Sn Mg Mg Sn Mg Mg Sn Mg Mg Sn Mg", "substrate_atoms": 60, "positions_from_the_learned_potential_A": [[0.0, 0.0, 6.67], [2.15, 1.24, 8.36], [0.0, 2.47, 10.33], [2.14, 3.71, 12.3], [2.14, 1.24, 14.0], [0.0, 2.47, 17.03], [0.0, 0.0, 18.73], [2.14, 1.24, 20.7], [-0.0, 2.47, 22.68], [2.14, 3.71, 24.38], [2.14, 1.24, 27.41], [0.0, 2.47, 29.11], [8.56, 0.0, 31.11], [2.22, 1.17, 33.02], [-0.11, 2.46, 34.8], [-2.14, 3.71, 6.67], [0.0, 4.95, 8.36], [-2.14, 6.18, 10.33], [-0.0, 7.42, 12.3], [-0.0, 4.94, 14.0], [-2.14, 6.18, 17.03], [-2.14, 3.71, 18.73], [-0.0, 4.94, 20.7], [-2.14, 6.18, 22.68], [-0.0, 7.42, 24.38], [0.0, 4.94, 27.41], [-2.14, 6.18, 29.11], [6.44, 3.67, 31.13], [-0.01, 4.94, 33.1], [-2.1, 6.27, 34.8], [4.29, 0.0, 6.67], [6.43, 1.24, 8.36], [4.28, 2.47, 10.33], [6.42, 3.71, 12.3], [6.42, 1.24, 14.0], [4.28, 2.47, 17.03], [4.28, 0.0, 18.73], [6.42, 1.24, 20.7], [4.28, 2.47, 22.68], [6.42, 3.71, 24.38], [6.42, 1.24, 27.41], [4.28, 2.47, 29.11], [-0.04, 7.41, 31.13], [6.43, 1.33, 33.02], [4.27, 2.47, 34.75], [2.15, 3.71, 6.67], [4.29, 4.95, 8.36], [2.14, 6.18, 10.33], [4.28, 7.42, 12.3], [4.28, 4.94, 14.0], [2.14, 6.18, 17.03], [2.14, 3.71, 18.73], [4.28, 4.94, 20.7], [2.14, 6.18, 22.68], [4.28, 7.42, 24.38], [4.28, 4.94, 27.41], [2.14, 6.18, 29.11], [2.15, 3.74, 31.14], [4.18, 4.9, 33.03], [2.19, 6.1, 34.8], [1.41, 7.41, 58.13], [-1.45, 7.41, 57.58], [-0.02, 4.94, 56.52], [-1.44, 7.41, 54.62], [-0.01, 4.94, 53.65], [1.41, 7.41, 52.71], [-0.02, 4.94, 50.75], [1.41, 7.41, 49.82], [-1.44, 7.41, 48.89], [1.41, 7.41, 46.92], [-1.44, 7.41, 45.99], [-0.02, 4.94, 45.06], [-1.44, 7.41, 43.1], [-0.01, 4.94, 42.17], [5.69, 0.01, 41.19], [-0.0, 4.94, 39.21], [5.69, 0.02, 38.31], [2.87, 0.01, 37.39], [1.41, 2.47, 58.13], [7.12, 2.46, 57.58], [4.27, 7.41, 56.52], [7.12, 2.47, 54.62], [4.27, 7.41, 53.65], [1.41, 2.47, 52.71], [4.27, 7.41, 50.75], [1.41, 2.47, 49.82], [7.12, 2.47, 48.89], [1.41, 2.47, 46.92], [7.12, 2.47, 45.99], [4.27, 7.41, 45.06], [7.12, 2.47, 43.1], [4.27, 7.41, 42.17], [1.43, 2.47, 41.19], [4.28, 7.42, 39.21], [1.45, 2.47, 38.31], [7.11, 2.48, 37.39], [5.69, 4.94, 58.13], [2.83, 4.94, 57.58], [4.27, 2.47, 56.52], [2.84, 4.94, 54.62], [4.27, 2.47, 53.65], [5.69, 4.94, 52.71], [4.27, 2.47, 50.75], [5.7, 4.94, 49.82], [2.84, 4.94, 48.89], [5.69, 4.94, 46.92], [2.84, 4.94, 45.99], [4.27, 2.47, 45.06], [2.84, 4.94, 43.1], [4.27, 2.47, 42.17], [5.69, 4.93, 41.19], [4.28, 2.47, 39.25], [5.69, 4.92, 38.31], [2.86, 4.92, 37.39]], "relaxed_positions_A": [[0.0, 0.0, 6.67], [2.15, 1.24, 8.36], [0.0, 2.47, 10.33], [2.14, 3.71, 12.3], [2.14, 1.24, 14.0], [0.0, 2.47, 17.03], [0.0, 0.0, 18.73], [2.14, 1.24, 20.7], [0.0, 2.47, 22.68], [2.14, 3.71, 24.38], [2.14, 1.24, 27.41], [0.0, 2.47, 29.11], [8.56, 0.0, 31.08], [2.24, 1.15, 33.03], [-0.07, 2.47, 34.82], [-2.14, 3.71, 6.67], [0.0, 4.95, 8.36], [-2.14, 6.18, 10.33], [0.0, 7.42, 12.3], [0.0, 4.94, 14.0], [-2.14, 6.18, 17.03], [-2.14, 3.71, 18.73], [0.0, 4.94, 20.7], [-2.14, 6.18, 22.68], [0.0, 7.42, 24.38], [0.0, 4.94, 27.41], [-2.14, 6.18, 29.11], [6.45, 3.69, 31.12], [0.0, 4.93, 33.12], [-2.12, 6.24, 34.82], [4.29, 0.0, 6.67], [6.43, 1.24, 8.36], [4.28, 2.47, 10.33], [6.42, 3.71, 12.3], [6.42, 1.24, 14.0], [4.28, 2.47, 17.03], [4.28, 0.0, 18.73], [6.42, 1.24, 20.7], [4.28, 2.47, 22.68], [6.42, 3.71, 24.38], [6.42, 1.24, 27.41], [4.28, 2.47, 29.11], [-0.02, 7.4, 31.12], [6.45, 1.34, 33.03], [4.27, 2.48, 34.78], [2.15, 3.71, 6.67], [4.29, 4.95, 8.36], [2.14, 6.18, 10.33], [4.28, 7.42, 12.3], [4.28, 4.94, 14.0], [2.14, 6.18, 17.03], [2.14, 3.71, 18.73], [4.28, 4.94, 20.7], [2.14, 6.18, 22.68], [4.28, 7.42, 24.38], [4.28, 4.94, 27.41], [2.14, 6.18, 29.11], [2.14, 3.74, 31.12], [4.18, 4.91, 33.04], [2.16, 6.13, 34.83], [1.43, 7.43, 58.09], [-1.43, 7.42, 57.54], [0.0, 4.95, 56.48], [-1.42, 7.43, 54.58], [0.0, 4.96, 53.6], [1.43, 7.43, 52.67], [0.0, 4.96, 50.71], [1.43, 7.43, 49.78], [-1.43, 7.43, 48.85], [1.43, 7.43, 46.88], [-1.42, 7.43, 45.95], [0.0, 4.96, 45.02], [-1.43, 7.43, 43.06], [0.0, 4.96, 42.12], [5.7, 0.02, 41.17], [-0.0, 4.95, 39.19], [5.7, 0.02, 38.25], [2.86, 0.0, 37.44], [1.43, 2.48, 58.09], [7.13, 2.48, 57.54], [4.28, 7.43, 56.48], [7.14, 2.48, 54.58], [4.28, 7.43, 53.6], [1.43, 2.48, 52.67], [4.28, 7.43, 50.71], [1.43, 2.48, 49.78], [7.14, 2.48, 48.85], [1.43, 2.48, 46.88], [7.14, 2.48, 45.95], [4.28, 7.43, 45.02], [7.14, 2.48, 43.06], [4.28, 7.43, 42.12], [1.44, 2.48, 41.17], [4.28, 7.42, 39.18], [1.44, 2.47, 38.25], [7.11, 2.47, 37.44], [5.71, 4.95, 58.09], [2.85, 4.95, 57.54], [4.28, 2.48, 56.48], [2.86, 4.96, 54.58], [4.28, 2.48, 53.6], [5.71, 4.96, 52.67], [4.28, 2.48, 50.71], [5.71, 4.96, 49.78], [2.86, 4.96, 48.85], [5.71, 4.96, 46.88], [2.86, 4.96, 45.95], [4.28, 2.48, 45.02], [2.86, 4.96, 43.06], [4.28, 2.48, 42.12], [5.71, 4.94, 41.17], [4.28, 2.47, 39.22], [5.69, 4.92, 38.25], [2.85, 4.92, 37.44]], "largest_force_eV_per_A": 0.014}, "notes_on_the_results": {"warnings": ["Over the whole zone, and with spin–orbit coupling, HSE06 leaves Sb₂Te₃ next to no gap, so it has no band edges to line up.", "Spin–orbit coupling may close or invert Mg₂Sn's gap, so its edges may be out by a few tenths of an eV.", "The comparison with measurements had no search of the whole zone, and took every spin–orbit shift from r²SCAN, so it doesn't test how the edges of Mg₂Sn are found here."], "why_null": "Values of hse06_gap_eV, bare_ionisation_energy_eV, bare_electron_affinity_eV, valence_offset_eV, conduction_offset_eV, alignment and interface_dipole_eV that aren't known to be sound are left out."}, "run_times": ["structure search with the learned potential PET-MAD and D3 (114 atoms): 107 s on 16 vCPUs (Intel Xeon).", "r²SCAN+rVV10 potentials and edges of a bulk crystal in our DFT code, 2 runs (3 to 5 atoms): 4 to 5 s each on 16 vCPUs (AMD EPYC).", "HSE06 band edges of a bulk crystal in our DFT code, 2 runs (3 to 5 atoms): 6 to 10 s each on 16 vCPUs (AMD EPYC).", "r²SCAN+rVV10 relaxation of a slab in our DFT code, 3 runs (54 to 114 atoms): 20 to 315 s each on 16 vCPUs (AMD EPYC).", "r²SCAN+rVV10 single point of a slab in our DFT code, 3 runs (54 to 114 atoms): 64 to 295 s each on 16 vCPUs (AMD EPYC, Intel Xeon).", "HSE06 band edges of Sb₂Te₃, at listed points and over the zone, in our DFT code (5 atoms): 10 s on 16 vCPUs (AMD EPYC).", "HSE06 band edges of Sb₂Te₃ over the zone, without and with spin–orbit coupling, each started from r²SCAN, in our DFT code (5 atoms): 398 s on 16 vCPUs (Intel Xeon).", "HSE06 band edges of Mg₂Sn, at listed points and over the zone, in our DFT code (3 atoms): 11 s on 16 vCPUs (AMD EPYC).", "HSE06 band edges of Mg₂Sn over the zone, without and with spin–orbit coupling, each started from r²SCAN, in our DFT code (3 atoms): 63 s on 16 vCPUs (Intel Xeon)."]}